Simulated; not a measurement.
{"formula": "K3Sr2BiO6", "space_group": "C2/m", "property": "orbital make-up of the electronic states", "method": {"name": "r²SCAN, with Löwdin's projections of the states", "program": "our DFT code", "known_error": "In our tests on 61 crystals, our DFT code and VASP agreed within 0.05 eV on a centre and 1 point on a share nine times in ten, but another choice of orbitals often changes a share by 10 to 60% of itself, and typically moves a centre by 0.1 eV, or by 0.3 for an early metal's d and 0.7 for a metal's p."}, "notes": ["Our DFT code projects the states on free atoms' orbitals, made orthogonal by Löwdin's method, and our own script averages over energy, so counts and shares are approximate.", "A shell's centre is the mean energy of the middle 80% of its filled states, over all its element's atoms, and its marks are the means around their 10% and 90% points. Its count includes its share of the bonds, so a formally empty shell has one too.", "What a shell has below the lowest energy that is counted, as in the 2s bands of N, O and F, is left out, so its count can be short.", "Energies are from the valence-band top, and states are counted down to −12 eV, or −17 for K 3p and Bi 6s. A shell may have gaps between its marks, so its centre is a mean and needn't be a level. Weight in a distant band can pull a mark far out, and the centre too.", "The shares of the highest filled and the lowest empty state are means over any states that are degenerate with them. Those within 0.3 eV can differ, since a flatter band nearby can outweigh that state.", "The rest of the states lies in shells that aren't named, such as most elements' outer s, or in no orbital, as between the atoms. At the lowest empty state it is so large that the named shells are a poor description. Most metals' empty p shells aren't projected on, so their neighbours' counts and shares take in part of that weight.", "The empty d shell of Sr is projected on for the shares, and not for the counts.", "The d shell of Sr is wide enough to take in part of the neighbours' states, so its weight in the filled states can be too high.", "These states are calculated without spin–orbit coupling, which would split Bi 6p.", "The remaining notes are on the crystal's structure and ground state.", "The gap in r²SCAN is typically 20 to 30% too narrow, by our tests."], "structure": {"cell": {"a": 6.218, "b": 10.76, "c": 6.535, "beta": 108.7}, "sites": [["K", "2a", 0, 0, 0], ["K", "4g", 0, 0.3344, 0], ["Sr", "4h", 0, 0.1668, 0.5], ["Bi", "2d", 0, 0.5, 0.5], ["O", "4i", 0.2765, 0, 0.6941], ["O", "8j", 0.2102, 0.3553, 0.696]], "relaxed_in": "r²SCAN", "starting_structure": "a guess, made by putting other elements into another crystal's structure, and relaxing or resizing it with learned potentials"}, "values": {"filled_shells": {"K 3p": {"electrons_per_atom": 6.0, "centre_eV": -12.17, "lower_mark_eV": -12.4, "upper_mark_eV": -12.0}, "Bi 6s": {"electrons_per_atom": 1.1, "centre_eV": -7.86, "lower_mark_eV": -8.6, "upper_mark_eV": -7.8}, "Bi 6p": {"electrons_per_atom": 1.2, "centre_eV": -2.9, "lower_mark_eV": -3.0, "upper_mark_eV": -2.7}, "O 2p": {"electrons_per_atom": 5.2, "centre_eV": -0.88, "lower_mark_eV": -2.8, "upper_mark_eV": -0.2}}, "shares_within_0.3_eV_of_the_valence_band_top_percent": {"O 2p": 95, "Sr 4d": 2, "the rest": 4}, "shares_within_0.3_eV_of_the_conduction_band_bottom_percent": {"O 2p": 42, "Bi 6s": 17, "Sr 4d": 6, "the rest": 35}, "shares_of_the_highest_filled_state_percent": {"O 2p": 97, "the rest": 3}, "shares_of_the_lowest_empty_state_percent": {"O 2p": 36, "Bi 6s": 15, "Sr 4d": 6, "the rest": 42}}, "ground_state": {"method": "r²SCAN", "program": "our DFT code", "energy_above_hull_meV_per_atom": 0, "magnetic_order": "none"}, "notes_on_the_results": {"notes": ["The highest energy at which K 3p holds most of the states is −11.89 eV, and the next band begins 3.95 eV above that."]}, "run_times": {"this_property": ["Our DFT code, r²SCAN single point with density of states, 2 runs (12 atoms, 100 k-points, 1,089-point k-mesh for the density of states): 21 to 29 s each on 16 vCPUs.", "Of these, the runs added for the analysis of the shells (methods run: r²SCAN) used 7.7 vCPU-minutes.", "Of these, the runs added for the analysis of the band edges (methods run: r²SCAN) used 5.6 vCPU-minutes.", "A calculation may also rest on runs that weren't added for it."]}}